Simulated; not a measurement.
{"series": "Diffusion of S along the Σ5 (310)[001] symmetric tilt boundary of metals", "what_changes": "the host", "about": "These values are gathered from the members' own records, and the series may have further members that aren't given here. A pair of members is compared in the methods that have both. The methods disagree on it if two put it in opposite orders, each by more than any stated margin, and it's otherwise too close to tell if one is within that margin. Signs are counted likewise. A percentage is null where the mean size is within the margin. Agreement between methods doesn't show that they're right.", "quantities": [{"quantity": "activation energy in the easiest direction, in eV", "methods_and_checks": [{"for": ["Al (fcc)", "Cu (fcc)", "Mo (bcc)", "Rh (fcc)", "Ag (fcc)", "W (bcc)", "Ir (fcc)", "Au (fcc)"], "about": "r²SCAN forms and saddles in the DFT code, from a learned potential's search, with the other methods as single points on those structures, scaled to their own lattices. They're at 0 K, with one defect in a small periodic cell. Each activation energy counts from the lowest state in its own cell, so a boundary that binds the mover can have a higher one than the crystal and still carry more. H, B, C, N and O were made to travel only as interstitials. This sort missed its lab check, of activation energies in metals. Differences between guests in one metal were off by 0.41 eV, or 148% of their measured size. Differences between metals' self-diffusion were off by 0.50 eV, or 54% of their measured size. Most guests' measurements are of the triple product, which includes segregation, and were compared with the route's top over the guest in the perfect crystal. The median of three of our higher-energy boundaries stood for a polycrystal. Each was taken in its easiest direction, though a real polycrystal needs the harder ones too."}, {"for": ["Co (fcc)", "Ni (fcc)"], "about": "Each activation energy counts from the lowest state in its own cell, so a boundary that binds the mover can have a higher one than the crystal and still carry more. H, B, C, N and O were made to travel only as interstitials. This sort missed its lab check, of activation energies in metals. Differences between guests in one metal were off by 0.41 eV, or 148% of their measured size. Differences between metals' self-diffusion were off by 0.50 eV, or 54% of their measured size. Most guests' measurements are of the triple product, which includes segregation, and were compared with the route's top over the guest in the perfect crystal. The median of three of our higher-energy boundaries stood for a polycrystal. Each was taken in its easiest direction, though a real polycrystal needs the harder ones too."}], "members": [{"member": "Al (fcc)", "r²SCAN": 0.8, "PBEsol": 0.62, "RPBE": 0.67}, {"member": "Co (fcc)"}, {"member": "Ni (fcc)"}, {"member": "Cu (fcc)", "r²SCAN": 0.69, "PBEsol": 0.7, "RPBE": 0.58}, {"member": "Mo (bcc)", "r²SCAN": 1.34, "PBEsol": 1.23, "RPBE": 1.17}, {"member": "Rh (fcc)", "r²SCAN": 1.24, "PBEsol": 1.43, "RPBE": 1.12}, {"member": "Ag (fcc)", "r²SCAN": 0.41, "PBEsol": 0.45, "RPBE": 0.36}, {"member": "W (bcc)", "r²SCAN": 1.84, "PBEsol": 1.7, "RPBE": 1.6}, {"member": "Ir (fcc)", "r²SCAN": 1.3, "PBEsol": 1.43, "RPBE": 1.2}, {"member": "Au (fcc)", "note": "For S in place of Au, with one Au vacancy, at the boundary: in this narrow cell it can travel through its periodic image, by a closed row of displaced atoms or by leaving a part of itself behind, which is no lone defect's route. Such forms, and the hops whose proposed paths do so, were set aside. For S in place of Au, with one Au vacancy, at the boundary: at its highest point along [001] the two sides have sheared by 0.4 Å, which one defect couldn't do to a wide boundary, so that barrier may depend on the cell's width.", "r²SCAN": 0.62, "PBEsol": 0.77, "RPBE": 0.35}]}, {"quantity": "segregation energy of the lowest state, in eV (negative where it's bound)", "methods_and_checks": [{"for": ["Al (fcc)", "Cu (fcc)", "Mo (bcc)", "Rh (fcc)", "Ag (fcc)", "W (bcc)", "Ir (fcc)", "Au (fcc)"], "about": "r²SCAN forms and saddles in the DFT code, from a learned potential's search, with the other methods as single points on those structures, scaled to their own lattices. They're at 0 K, with one defect in a small periodic cell. Each activation energy counts from the lowest state in its own cell, so a boundary that binds the mover can have a higher one than the crystal and still carry more. H, B, C, N and O were made to travel only as interstitials. This sort missed its lab check, of activation energies in metals. Differences between guests in one metal were off by 0.41 eV, or 148% of their measured size. Differences between metals' self-diffusion were off by 0.50 eV, or 54% of their measured size. Most guests' measurements are of the triple product, which includes segregation, and were compared with the route's top over the guest in the perfect crystal. The median of three of our higher-energy boundaries stood for a polycrystal. Each was taken in its easiest direction, though a real polycrystal needs the harder ones too."}, {"for": ["Co (fcc)", "Ni (fcc)"], "about": "Each activation energy counts from the lowest state in its own cell, so a boundary that binds the mover can have a higher one than the crystal and still carry more. H, B, C, N and O were made to travel only as interstitials. This sort missed its lab check, of activation energies in metals. Differences between guests in one metal were off by 0.41 eV, or 148% of their measured size. Differences between metals' self-diffusion were off by 0.50 eV, or 54% of their measured size. Most guests' measurements are of the triple product, which includes segregation, and were compared with the route's top over the guest in the perfect crystal. The median of three of our higher-energy boundaries stood for a polycrystal. Each was taken in its easiest direction, though a real polycrystal needs the harder ones too."}], "members": [{"member": "Al (fcc)", "r²SCAN": -1.08, "PBEsol": -0.7, "RPBE": -0.75}, {"member": "Co (fcc)"}, {"member": "Ni (fcc)"}, {"member": "Cu (fcc)", "r²SCAN": -1.03, "PBEsol": -0.93, "RPBE": -0.85}, {"member": "Mo (bcc)", "r²SCAN": -2.25, "PBEsol": -2.04, "RPBE": -2.01}, {"member": "Rh (fcc)", "r²SCAN": -1.83, "PBEsol": -1.9, "RPBE": -1.65}, {"member": "Ag (fcc)", "r²SCAN": -0.56, "PBEsol": -0.59, "RPBE": -0.51}, {"member": "W (bcc)", "r²SCAN": -3.02, "PBEsol": -2.76, "RPBE": -2.57}, {"member": "Ir (fcc)", "r²SCAN": -2.05, "PBEsol": -2.04, "RPBE": -1.8}, {"member": "Au (fcc)", "note": "For S in place of Au, with one Au vacancy, at the boundary: in this narrow cell it can travel through its periodic image, by a closed row of displaced atoms or by leaving a part of itself behind, which is no lone defect's route. Such forms, and the hops whose proposed paths do so, were set aside. For S in place of Au, with one Au vacancy, at the boundary: at its highest point along [001] the two sides have sheared by 0.4 Å, which one defect couldn't do to a wide boundary, so that barrier may depend on the cell's width.", "r²SCAN": -0.8, "PBEsol": -0.96, "RPBE": -0.72}]}, {"quantity": "activation energy in the easiest direction less the perfect crystal's, in eV", "methods_and_checks": [{"for": ["Al (fcc)", "Cu (fcc)", "Mo (bcc)", "Rh (fcc)", "Ag (fcc)", "W (bcc)", "Ir (fcc)", "Au (fcc)"], "about": "r²SCAN forms and saddles in the DFT code, from a learned potential's search, with the other methods as single points on those structures, scaled to their own lattices. They're at 0 K, with one defect in a small periodic cell. Each activation energy counts from the lowest state in its own cell, so a boundary that binds the mover can have a higher one than the crystal and still carry more. H, B, C, N and O were made to travel only as interstitials. This sort missed its lab check, of activation energies in metals. Differences between guests in one metal were off by 0.41 eV, or 148% of their measured size. Differences between metals' self-diffusion were off by 0.50 eV, or 54% of their measured size. Most guests' measurements are of the triple product, which includes segregation, and were compared with the route's top over the guest in the perfect crystal. The median of three of our higher-energy boundaries stood for a polycrystal. Each was taken in its easiest direction, though a real polycrystal needs the harder ones too."}, {"for": ["Co (fcc)", "Ni (fcc)"], "about": "Each activation energy counts from the lowest state in its own cell, so a boundary that binds the mover can have a higher one than the crystal and still carry more. H, B, C, N and O were made to travel only as interstitials. This sort missed its lab check, of activation energies in metals. Differences between guests in one metal were off by 0.41 eV, or 148% of their measured size. Differences between metals' self-diffusion were off by 0.50 eV, or 54% of their measured size. Most guests' measurements are of the triple product, which includes segregation, and were compared with the route's top over the guest in the perfect crystal. The median of three of our higher-energy boundaries stood for a polycrystal. Each was taken in its easiest direction, though a real polycrystal needs the harder ones too."}], "members": [{"member": "Al (fcc)", "r²SCAN": -0.11, "PBEsol": -0.32, "RPBE": -0.09}, {"member": "Co (fcc)"}, {"member": "Ni (fcc)"}, {"member": "Cu (fcc)", "r²SCAN": -0.78, "PBEsol": -0.91, "RPBE": -0.7}, {"member": "Mo (bcc)", "r²SCAN": -1.55, "PBEsol": -1.88, "RPBE": -1.58}, {"member": "Rh (fcc)", "r²SCAN": -0.93, "PBEsol": -1.07, "RPBE": -0.95}, {"member": "Ag (fcc)", "r²SCAN": -0.74, "PBEsol": -0.94, "RPBE": -0.54}, {"member": "W (bcc)", "r²SCAN": -1.82, "PBEsol": -2.16, "RPBE": -1.97}, {"member": "Ir (fcc)", "r²SCAN": -1.42, "PBEsol": -1.59, "RPBE": -1.42}, {"member": "Au (fcc)", "note": "For S in place of Au, with one Au vacancy, at the boundary: in this narrow cell it can travel through its periodic image, by a closed row of displaced atoms or by leaving a part of itself behind, which is no lone defect's route. Such forms, and the hops whose proposed paths do so, were set aside. For S in place of Au, with one Au vacancy, at the boundary: at its highest point along [001] the two sides have sheared by 0.4 Å, which one defect couldn't do to a wide boundary, so that barrier may depend on the cell's width.", "r²SCAN": 0.04, "PBEsol": -0.13, "RPBE": -0.08}]}, {"quantity": "activation energy of that mover's dilute flux in the easiest direction less the perfect crystal's, in eV (with the segregation energy counted)", "methods_and_checks": [{"for": ["Al (fcc)", "Cu (fcc)", "Mo (bcc)", "Rh (fcc)", "Ag (fcc)", "W (bcc)", "Ir (fcc)", "Au (fcc)"], "about": "r²SCAN forms and saddles in the DFT code, from a learned potential's search, with the other methods as single points on those structures, scaled to their own lattices. They're at 0 K, with one defect in a small periodic cell. Each activation energy counts from the lowest state in its own cell, so a boundary that binds the mover can have a higher one than the crystal and still carry more. H, B, C, N and O were made to travel only as interstitials. This sort missed its lab check, of activation energies in metals. Differences between guests in one metal were off by 0.41 eV, or 148% of their measured size. Differences between metals' self-diffusion were off by 0.50 eV, or 54% of their measured size. Most guests' measurements are of the triple product, which includes segregation, and were compared with the route's top over the guest in the perfect crystal. The median of three of our higher-energy boundaries stood for a polycrystal. Each was taken in its easiest direction, though a real polycrystal needs the harder ones too."}, {"for": ["Co (fcc)", "Ni (fcc)"], "about": "Each activation energy counts from the lowest state in its own cell, so a boundary that binds the mover can have a higher one than the crystal and still carry more. H, B, C, N and O were made to travel only as interstitials. This sort missed its lab check, of activation energies in metals. Differences between guests in one metal were off by 0.41 eV, or 148% of their measured size. Differences between metals' self-diffusion were off by 0.50 eV, or 54% of their measured size. Most guests' measurements are of the triple product, which includes segregation, and were compared with the route's top over the guest in the perfect crystal. The median of three of our higher-energy boundaries stood for a polycrystal. Each was taken in its easiest direction, though a real polycrystal needs the harder ones too."}], "members": [{"member": "Al (fcc)", "r²SCAN": -1.18, "PBEsol": -1.02, "RPBE": -0.84}, {"member": "Co (fcc)"}, {"member": "Ni (fcc)"}, {"member": "Cu (fcc)", "r²SCAN": -1.81, "PBEsol": -1.84, "RPBE": -1.55}, {"member": "Mo (bcc)", "r²SCAN": -3.8, "PBEsol": -3.93, "RPBE": -3.58}, {"member": "Rh (fcc)", "r²SCAN": -2.77, "PBEsol": -2.98, "RPBE": -2.6}, {"member": "Ag (fcc)", "r²SCAN": -1.3, "PBEsol": -1.53, "RPBE": -1.05}, {"member": "W (bcc)", "r²SCAN": -4.84, "PBEsol": -4.91, "RPBE": -4.54}, {"member": "Ir (fcc)", "r²SCAN": -3.47, "PBEsol": -3.63, "RPBE": -3.22}, {"member": "Au (fcc)", "note": "For S in place of Au, with one Au vacancy, at the boundary: in this narrow cell it can travel through its periodic image, by a closed row of displaced atoms or by leaving a part of itself behind, which is no lone defect's route. Such forms, and the hops whose proposed paths do so, were set aside. For S in place of Au, with one Au vacancy, at the boundary: at its highest point along [001] the two sides have sheared by 0.4 Å, which one defect couldn't do to a wide boundary, so that barrier may depend on the cell's width.", "r²SCAN": -0.76, "PBEsol": -1.09, "RPBE": -0.8}]}]}